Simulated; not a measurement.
{"material": "amorphous Si₇₈Al₂₂ oxynitride with 37% N", "family": "silicate, aluminate and oxynitride glasses", "design": {"Al": 22, "Mg": 0, "Sr": 0, "La": 0, "Y": 0, "Sc": 0, "Ta": 0, "Ti": 0, "nitrogen": 37}, "nominal_atomic_percent": {"Si": 30.06, "Al": 8.48, "O": 38.72, "N": 22.74}, "method": "One small cell of this glass, which a learned potential quenched from the melt. r²SCAN in the DFT code relaxed the atoms without spin, in a cell whose volume the potential had set, and HSE06 was run on the result. A gap lies between a cell's highest filled and lowest empty levels at Γ, so tail and defect states count. The formation energy is from the elements' crystals and O₂ and N₂ molecules, with no correction. The quench is many orders of magnitude faster than any real melt's, and the glass has no hydrogen or pores, so a deposited film may be denser or lighter. This composition may crystallise, unmix or lose nitrogen when it is really melted.", "check_against_measurements": "None of these values has been checked against measurements.", "atoms_in_the_cell": {"Al": 7, "N": 19, "O": 32, "Si": 25}, "shows_crystalline_order": false, "formation_energy_ev_per_atom": -2.163, "r2scan_gap_ev": 3.597, "hse06_gap_ev": 4.545, "relaxation": {"converged": true, "steps": 6, "energy_change_ev": -0.141, "largest_force_left_ev_per_angstrom": 0.042}, "structure_from_the_learned_potential": {"cubic_cell_side_angstrom": 10.118, "positions_angstrom": {"Al": [[3.957, 8.346, 2.925], [0.971, 7.245, 2.49], [6.432, 5.997, 2.745], [8.581, 8.44, 3.182], [7.074, 3.606, 0.784], [7.299, 8.165, 9.148], [9.104, 5.968, 1.286]], "N": [[9.394, 3.62, 4.8], [6.014, 1.807, 8.009], [5.595, 7.669, 9.711], [9.093, 2.859, 7.608], [8.741, 4.155, 1.281], [9.447, 1.18, 1.321], [2.869, 7.51, 9.4], [7.834, 7.172, 7.666], [7.682, 10.102, 3.259], [3.579, 0.966, 9.093], [3.361, 3.692, 5.821], [3.988, 6.338, 7.107], [3.481, 3.529, 2.873], [4.748, 9.114, 7.572], [2.098, 1.087, 1.599], [0.177, 8.841, 2.466], [4.343, 9.643, 1.534], [4.398, 2.53, 0.576], [8.426, 8.473, 5.05]], "O": [[7.399, 9.706, 8.333], [2.733, 7.25, 2.165], [6.931, 4.759, 3.868], [6.149, 7.122, 5.509], [0.622, 3.082, 9.868], [6.935, 1.971, 1.368], [7.929, 6.921, 2.367], [3.843, 8.149, 4.654], [2.176, 1.735, 4.244], [0.897, 6.4, 0.833], [7.116, 9.389, 0.877], [2.023, 9.358, 7.637], [4.345, 5.716, 4.341], [8.971, 1.035, 5.52], [3.348, 5.14, 0.657], [6.523, 0.233, 5.852], [8.516, 5.902, 5.552], [5.455, 7.519, 2.337], [1.091, 2.177, 6.445], [7.029, 3.766, 6.331], [4.167, 3.789, 8.352], [6.954, 3.851, 9.172], [0.961, 9.412, 10.059], [1.689, 4.422, 7.811], [0.795, 3.275, 2.506], [5.77, 4.707, 1.549], [3.484, 1.059, 6.419], [8.601, 7.1, 10.023], [9.573, 5.159, 8.699], [10.058, 5.85, 3.0], [1.744, 4.976, 4.31], [0.387, 7.535, 8.191]], "Si": [[2.535, 6.516, 0.616], [4.541, 6.924, 5.509], [2.228, 2.318, 2.759], [0.631, 0.006, 1.393], [4.254, 3.998, 1.406], [3.616, 0.896, 0.719], [7.782, 0.671, 1.734], [0.259, 3.804, 8.429], [3.309, 4.474, 4.318], [6.182, 0.14, 7.456], [9.641, 2.384, 6.046], [2.556, 2.173, 5.762], [7.866, 10.084, 4.954], [4.388, 7.598, 8.452], [1.506, 8.454, 8.866], [4.644, 2.357, 8.959], [5.617, 8.617, 1.012], [3.409, 0.051, 7.674], [7.876, 4.491, 5.118], [0.329, 4.442, 3.737], [7.723, 7.265, 5.994], [9.183, 6.684, 8.504], [3.269, 4.642, 7.304], [9.826, 2.886, 1.105], [7.306, 3.057, 7.808]]}}, "structure_relaxed_by_dft": {"cubic_cell_side_angstrom": 10.118, "positions_angstrom": {"Al": [[4.004, 8.383, 2.939], [0.994, 7.256, 2.497], [6.447, 6.0, 2.733], [8.578, 8.447, 3.204], [7.073, 3.587, 0.762], [7.33, 8.177, 9.144], [9.115, 5.964, 1.267]], "N": [[9.351, 3.623, 4.775], [6.009, 1.81, 8.008], [5.625, 7.664, 9.691], [9.079, 2.89, 7.589], [8.735, 4.146, 1.281], [9.439, 1.171, 1.319], [2.891, 7.544, 9.416], [7.859, 7.17, 7.672], [7.666, 10.106, 3.253], [3.568, 0.967, 9.088], [3.365, 3.681, 5.837], [3.982, 6.337, 7.118], [3.499, 3.522, 2.867], [4.737, 9.118, 7.58], [2.115, 1.075, 1.609], [0.173, 8.836, 2.478], [4.366, 9.641, 1.511], [4.429, 2.526, 0.567], [8.414, 8.48, 5.058]], "O": [[7.388, 9.705, 8.327], [2.747, 7.298, 2.177], [6.891, 4.769, 3.872], [6.142, 7.115, 5.546], [0.612, 3.064, 9.859], [6.929, 1.952, 1.321], [7.942, 6.911, 2.364], [3.867, 8.168, 4.666], [2.172, 1.758, 4.236], [0.934, 6.405, 0.847], [7.131, 9.382, 0.851], [1.997, 9.357, 7.644], [4.3, 5.722, 4.365], [8.936, 1.052, 5.501], [3.381, 5.169, 0.688], [6.505, 0.219, 5.856], [8.507, 5.901, 5.551], [5.477, 7.527, 2.33], [1.067, 2.192, 6.417], [7.007, 3.761, 6.318], [4.143, 3.796, 8.372], [6.961, 3.879, 9.158], [0.972, 9.4, 10.083], [1.682, 4.418, 7.812], [0.793, 3.258, 2.49], [5.787, 4.696, 1.543], [3.445, 1.045, 6.415], [8.631, 7.111, 10.027], [9.571, 5.145, 8.764], [10.076, 5.862, 3.006], [1.735, 4.894, 4.302], [0.412, 7.499, 8.213]], "Si": [[2.563, 6.544, 0.629], [4.542, 6.935, 5.521], [2.236, 2.327, 2.744], [0.623, 0.0, 1.405], [4.279, 3.987, 1.401], [3.632, 0.896, 0.712], [7.761, 0.666, 1.731], [0.252, 3.798, 8.43], [3.314, 4.452, 4.326], [6.182, 0.141, 7.455], [9.615, 2.389, 6.03], [2.536, 2.175, 5.765], [7.841, 10.086, 4.95], [4.401, 7.603, 8.462], [1.498, 8.453, 8.879], [4.641, 2.351, 8.945], [5.644, 8.612, 0.989], [3.389, 0.036, 7.67], [7.847, 4.5, 5.119], [0.299, 4.432, 3.725], [7.739, 7.267, 6.003], [9.189, 6.664, 8.515], [3.264, 4.642, 7.311], [9.817, 2.873, 1.093], [7.29, 3.075, 7.799]]}}, "run_times": ["a learned potential's quench at 7 K/ps in LAMMPS, 4 melts to a run, 4 runs (397 to 402 atoms): 4,134 to 4,312 s each on 4 vCPUs (AMD EPYC).", "a learned potential's quench of 6 small cells in LAMMPS (83 atoms): 278 s on 4 vCPUs (AMD EPYC).", "r²SCAN relaxation, 6 runs (78 to 83 atoms): 23 to 51 s each on 16 vCPUs (Intel Xeon).", "r²SCAN single point, 6 runs (78 to 83 atoms): 6 to 10 s each on 16 vCPUs (AMD EPYC, Intel Xeon).", "HSE06 single point, 6 runs (78 to 83 atoms): 15 to 32 s each on 16 vCPUs (Intel Xeon)."]}